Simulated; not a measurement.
{"series": "A film of polar (Pca2₁) Hf₀.₅Zr₀.₅O₂ (001), 8 cation planes thick, at the polar bulk's lattice, between O-ended RuO₂(100) electrodes, polarised upwards, with one O vacancy", "what_changes": "the defect's depth, from the bottom", "about": "These values are gathered from the members' own records, and the series may have further members that aren't given here. A pair of members is compared in the methods that have both. The methods disagree on it if two put it in opposite orders, each by more than any stated margin, and it's otherwise too close to tell if one is within that margin. Signs are counted likewise. A percentage is null where the mean size is within the margin. Agreement between methods doesn't show that they're right.", "quantities": [{"quantity": "the energy to make the defect, in eV, against half of O₂", "methods_and_checks": ["Each is a shorted, periodic stack at 0 K, relaxed in r²SCAN+rVV10 in VASP from one domain, with interfaces that the learned potential PET-MAD proposed. The other methods are single points on that structure. The electrodes are strained onto the film, by amounts and in cells that can differ between members. An alloy is one ordered arrangement. A stack with an electrode of pure Fe, Co or Ni has collinear spin, and any other has no spin, even if it's magnetic. A defect can trade electrons with the electrodes, and a charged one is then a sheet of charge, which can cost more than a dilute one would. These energies have no measured values to be checked against. Faces of nearly the same energy can have very different barriers, and the search can miss a lower one. Between HfO₂, Hf₀.₅Zr₀.₅O₂ and ZrO₂ on one electrode, beyond the usual shift between those films, 30% of the barriers differed by over 0.25 eV (14% of their mean), and the worst by 2.5 eV, which can reverse the change on switching. So such a difference may come from the face that was found, and not from the film or electrode."], "members": [{"member": "in the outermost layer at the bottom face", "note": "There is one in 79 Å², and the emptied site is -1.5 Å above the bottom cation plane. It has doubts on spin.", "r²SCAN+rVV10": 1.82, "PBEsol": 1.88, "LDA": 2.36, "RPBE": 1.16}, {"member": "in the outermost layer at the top face", "note": "There is one in 79 Å², and the emptied site is 19.0 Å above the bottom cation plane. It has doubts on spin.", "r²SCAN+rVV10": 2.92, "PBEsol": 2.86, "LDA": 3.32, "RPBE": 2.13}], "agreement": {"margin": 0.05, "all methods": {"on_each_member's_sign": {"agree": 2, "disagree": 0}, "on_each_pair's_order": {"agree": 1, "disagree": 0}}, "PBEsol against r²SCAN+rVV10": {"on_each_member's_sign": {"agree": 2, "disagree": 0}, "on_each_pair's_order": {"agree": 1, "disagree": 0}, "mean_difference": 0.0, "mean_absolute_difference_as_percent_of_the_mean_size": 2.5, "mean_absolute_difference_in_changes_between_members_as_percent_of_their_mean_size": 10.9}, "LDA against r²SCAN+rVV10": {"on_each_member's_sign": {"agree": 2, "disagree": 0}, "on_each_pair's_order": {"agree": 1, "disagree": 0}, "mean_difference": 0.47, "mean_absolute_difference_as_percent_of_the_mean_size": 19.8, "mean_absolute_difference_in_changes_between_members_as_percent_of_their_mean_size": 12.7}, "RPBE against r²SCAN+rVV10": {"on_each_member's_sign": {"agree": 2, "disagree": 0}, "on_each_pair's_order": {"agree": 1, "disagree": 0}, "mean_difference": -0.725, "mean_absolute_difference_as_percent_of_the_mean_size": 30.6, "mean_absolute_difference_in_changes_between_members_as_percent_of_their_mean_size": 11.8}}}]}